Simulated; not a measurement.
{"subject": "Diffusion of Cu as an interstitial along the Σ5 (210)[001] symmetric tilt boundary of TiN (rock salt)", "series": ["Interstitials diffusing along the Σ5 (210)[001] symmetric tilt boundary of TiN (rock salt), in which the moving element changes", "Diffusion of Cu as an interstitial along grain boundaries of TiN (rock salt), in which the boundary changes"], "method": "Plane-wave PAW r²SCAN, at a cutoff of 510 eV, with no spin–orbit coupling, zero-point energy, tunnelling or entropy. The periodic cell has 208 sites and one defect, 8.5 Å from its images. Its size is fixed, as are the atoms at its second boundary, 13.3 Å away. The perfect crystal's cell has 128 sites, and meshes that are about as dense. The perfect crystal's lowest form was also relaxed in r²SCAN in a cell of 432 sites. That changes its lowest energy by -0.12 eV in r²SCAN, and the segregation energies count from there. PBEsol and RPBE take r²SCAN's change. The perfect crystal's barriers are still the smaller cell's. A learned potential proposed the defect's forms and the hops between them, some of several atoms at once, within about 4.5 Å of the boundary. An optimiser of ours then relaxed on r²SCAN's forces the forms that might be lowest, and the forms and saddles of the lowest routes, aiming at 0.03 eV/Å, on 5 k-points and with a Gaussian smearing of 0.25 eV. Those runs had no spin. Hops in which atoms pass from site to site in a ring round the cell were left out. Each relaxed hop was traced from end to end, in steps that move no atom by more than about 1 Å, so a short one may have no points but its ends and its top. No frequencies were calculated. Each energy is a single point on 28 k-points, with a search for lower electronic states, extrapolated from a smearing of 0.15 eV. There the program solves a few k-points and interpolates to the rest, and the search's trials take a coarser mesh. The other methods are such single points on r²SCAN's deciding structures, on 28 k-points, scaled to their own volume of TiN: PBEsol (480 eV, lengths × 0.9931) and RPBE (480 eV, lengths × 1.01). Lengths, charges and moments are r²SCAN's. A route is a chain of hops that carries Cu on without end, at least partly along the named direction, and its migration barrier is its highest point over that defect's lowest form. Each migration barrier counts from the lowest state in its own cell, so where the boundary binds the mover it can have a higher one than the crystal and still carry more.", "known_errors": "In random cases without a gap, a second search, twice as hard and on another potential, changed the easiest direction's value by 0.03 eV on average (2% of the mean value), and by over 0.1 eV in 4 of 32, and the other direction's by 0.02 eV on average (1% of the mean value), and by over 0.1 eV in 3 of 32. In tests, mostly of metals' grain boundaries, a new search in a cell of about twice the area changed the easiest direction's value by 0.15 eV on average (8% of the mean value), and by over 0.1 eV in 7 of 12, and the other direction's by 0.13 eV on average (6% of the mean value), and by over 0.1 eV in 3 of 11. One ordered boundary or interface at 0 K isn't a real one, which is more disordered and has many routes. ", "lab_check": "Too few measurements could be compared to pass or fail our migration barriers in conducting compounds. The mean error of r²SCAN was 1.56 eV for 3 loosely measured activation energies of guests in films of TiN (205% of their size, with all of ours too high). Such measurements disagree widely, and a film may have open gaps between its grains.", "clean_boundary": {"method": "r²SCAN", "crystal": "rock salt", "sigma": 5, "disorientation_deg": 36.87, "energy_J_m2": 1.81, "excess_volume_A": 0.96, "work_of_separation_J_m2": 2.73, "roomiest_hole_radius_A": 2.38, "roomiest_hole_radius_in_the_bulk_A": 1.83, "repeat_in_coincidence_cells": 1, "found_by": "A search of 659 trials on interatomic potentials, ranked by the learned PET-MAD, varied the grains' slide, the boundary's number of atoms and its repeat, at the crystal's composition. r²SCAN relaxed the lowest candidates, and this is the lowest of those that ended soundly, or the simplest that ties with it."}, "in_the_perfect_crystal": [{"defect": "Cu as an interstitial", "searched": {"PET-MAD": {"starts": 18, "forms": 1, "paths": 4}, "r²SCAN": {"forms": 1, "paths": 1}}, "forms": [{"form": "A", "Cu": {"neighbours_A": {"N": [1.92, 1.92, 1.92, 1.92], "Ti": [2.2, 2.2, 2.2, 2.2]}, "next_atom_beyond_those_A": 3.54, "Voronoi_volume_A3": 7.3, "Bader_charge_e": 0.48}, "over_the_lowest_form_eV": {"r²SCAN": 0.0}}], "main_hops": [{"hop": 1, "between_forms": ["A", "A"], "atoms_that_move_A": [["Cu", 2.12]], "Cu_at_the_top": {"neighbours_A": {"N": [1.77, 1.77], "Ti": [2.09, 2.09]}, "next_atom_beyond_those_A": 2.59, "Voronoi_volume_A3": 8.4, "Bader_charge_e": 0.37}, "top_over_its_two_ends_eV": {"r²SCAN": [1.21, 1.21]}, "top_over_the_lowest_form_eV": {"r²SCAN": 1.21}}], "lowest_route_in_any_direction": {"hops_in_a_repeat": 2, "repeat_A": 3.0, "highest_hop": 1, "migration_barrier_eV": {"r²SCAN": 1.21, "PBEsol": 1.27, "RPBE": 1.08}}}], "at_the_boundary": [{"defect": "Cu as an interstitial", "searched": {"PET-MAD": {"starts": 53, "forms": 25, "paths": 284}, "r²SCAN": {"forms": 3, "paths": 4, "further_tops_looked_at": 1}}, "forms": [{"form": "A", "Cu": {"height_A": 0.42, "neighbours_A": {"N": [1.89, 2.02]}, "next_atom_beyond_those_A": 2.52, "Voronoi_volume_A3": 14.5, "Bader_charge_e": -0.32}, "over_the_lowest_form_eV": {"r²SCAN": 0.0}}, {"form": "B", "Cu": {"height_A": 0.45, "neighbours_A": {"N": [1.9, 2.0]}, "next_atom_beyond_those_A": 2.54, "Voronoi_volume_A3": 13.7, "Bader_charge_e": -0.34}, "atoms_between_sites": ["Cu", "Ti"], "host_atoms_well_off_their_sites": 1, "over_the_lowest_form_eV": {"r²SCAN": 2.87}}, {"form": "C", "Cu": {"height_A": 0.46, "neighbours_A": {"N": [1.8, 1.85]}, "next_atom_beyond_those_A": 2.47, "Voronoi_volume_A3": 13.7, "Bader_charge_e": 0.41}, "atoms_between_sites": ["Cu", "Ti"], "host_atoms_well_off_their_sites": 1, "over_the_lowest_form_eV": {"r²SCAN": 3.31}}], "main_hops": [{"hop": 1, "between_forms": ["A", "A"], "atoms_that_move_A": [["Cu", 2.27]], "Cu_at_the_top": {"height_A": 0.0, "neighbours_A": {"N": [2.34, 2.35, 2.6, 2.6], "Ti": [2.47, 2.47, 2.64, 2.64, 2.84, 2.84]}, "next_atom_beyond_those_A": 3.03, "Voronoi_volume_A3": 14.5, "Bader_charge_e": -0.32}, "top_over_its_two_ends_eV": {"r²SCAN": [0.81, 0.81]}, "top_over_the_lowest_form_eV": {"r²SCAN": 0.81}}, {"hop": 2, "between_forms": ["B", "A"], "atoms_that_move_A": [["Ti", 1.83]], "Ti_at_the_top": {"height_A": 0.26, "neighbours_A": {"N": [1.9, 2.02]}, "next_atom_beyond_those_A": 2.57, "Voronoi_volume_A3": 13.5, "Bader_charge_e": 1.36}, "top_over_its_two_ends_eV": {"r²SCAN": [0.05, 2.93]}, "top_over_the_lowest_form_eV": {"r²SCAN": 2.93}}, {"hop": 3, "between_forms": ["C", "A"], "atoms_that_move_A": [["Ti", 2.11], ["Cu", 1.72]], "Cu_at_the_top": {"height_A": 0.31, "neighbours_A": {"N": [1.81, 1.91]}, "next_atom_beyond_those_A": 2.47, "Voronoi_volume_A3": 14.3, "Bader_charge_e": 0.17, "moment_muB": 0.01}, "top_over_its_two_ends_eV": {"r²SCAN": [0.23, 3.53]}, "top_over_the_lowest_form_eV": {"r²SCAN": 3.53}}, {"hop": 4, "between_forms": ["C", "B"], "atoms_that_move_A": [["Cu", 3.61]], "Cu_at_the_top": {"height_A": 0.55, "neighbours_A": {"N": [1.87, 2.17], "Ti": [2.3, 2.41, 2.52]}, "next_atom_beyond_those_A": 2.55, "Voronoi_volume_A3": 12.9, "Bader_charge_e": 0.04}, "top_over_its_two_ends_eV": {"r²SCAN": [1.25, 1.68]}, "top_over_the_lowest_form_eV": {"r²SCAN": 4.56}}], "lowest_route_along_[001]": {"hops_in_a_repeat": 2, "repeat_A": {"[001]": 4.23, "[1-20]": 0.0}, "highest_hop": 1, "migration_barrier_eV": {"r²SCAN": 0.81, "PBEsol": 0.78, "RPBE": 0.68}}, "lowest_route_along_[1-20]": {"hops_in_a_repeat": 3, "repeat_A": {"[001]": 2.12, "[1-20]": 4.73}, "highest_hop": 4, "migration_barrier_eV": {"r²SCAN": 4.56, "PBEsol": 4.59, "RPBE": 4.22}}}], "result": {"in the perfect crystal": {"migration_barrier_eV": {"r²SCAN": 1.21, "PBEsol": 1.27, "RPBE": 1.08}}, "along [001]": {"migration_barrier_eV": {"r²SCAN": 0.81, "PBEsol": 0.78, "RPBE": 0.68}}, "along [1-20]": {"migration_barrier_eV": {"r²SCAN": 4.56, "PBEsol": 4.59, "RPBE": 4.22}}, "segregation_energy_eV_negative_if_bound": {"r²SCAN": -6.92, "PBEsol": -6.98, "RPBE": -6.42}, "easiest_top_over_the_lowest_state_in_the_perfect_crystal_eV": {"r²SCAN": -6.1, "PBEsol": -6.2, "RPBE": -5.75}, "easiest_direction_less_the_perfect_crystal_eV": {"r²SCAN": -0.39, "PBEsol": -0.49, "RPBE": -0.4}, "agreement": "The methods agree on the sign. In r²SCAN, PBEsol and RPBE the migration barrier is lower along the boundary. They span 0.10 eV, or 20% of the largest.", "with_the_segregation_energy_counted": {"about": "That difference plus the segregation energy is the change in the activation energy of the flux that this defect carries, while it's dilute and in equilibrium with the perfect crystal. A strongly bound one soon fills its sites, and then gains less. Another defect may carry more.", "easiest_direction_less_the_perfect_crystal_eV": {"r²SCAN": -7.31, "PBEsol": -7.47, "RPBE": -6.83}, "agreement": "The methods agree on the sign. In r²SCAN, PBEsol and RPBE that flux has a lower activation energy along the boundary. They span 0.64 eV, or 9% of the largest."}, "log10_rates": {"about": "The common logarithm of (kT/h) exp(−E/kT), per second, with that migration barrier as E. The prefactor is assumed, and entropies and correlation are left out, so it may be off by a few powers of ten. It's for a defect that is already there.", "at_100_C": {"easiest direction": {"r²SCAN": 2.0, "PBEsol": 2.4, "RPBE": 3.7, "spread": 1.7}, "perfect crystal": {"r²SCAN": -3.5, "PBEsol": -4.3, "RPBE": -1.7, "spread": 2.6}}, "at_400_C": {"easiest direction": {"r²SCAN": 7.1, "PBEsol": 7.3, "RPBE": 8.1, "spread": 1.0}, "perfect crystal": {"r²SCAN": 4.1, "PBEsol": 3.6, "RPBE": 5.1, "spread": 1.5}}}}, "structures": {"of": "Cu as an interstitial, at the boundary, relaxed in r²SCAN", "cell_A": [[8.4644, 0.0, 0.0], [0.0, 9.4634, 0.0], [0.0, 0.0, 26.5286]], "boundary_at_z_A": 13.26, "symbols": "N Ti N N Ti N N Ti N N Ti N N Ti N N Ti N N Ti N N Ti N Ti Ti N N Ti N Ti Ti N N Ti N Ti Ti N Ti N N Ti Ti N Ti N N Ti N Ti Ti N N Ti N Ti Ti N N Ti N Ti Ti N Ti N N Ti Ti Ti Ti N N Ti N Ti Ti N N Ti N Ti Ti N Ti N N Ti Ti N Ti N N Ti N Ti Ti N N Ti N Ti Ti N N Ti N Ti Ti N Ti N N Ti Ti Ti Ti N N Ti N Ti Ti N N Ti N Ti Ti N Ti N N Ti Ti N Ti N N Ti N Ti Ti N N Ti N Ti Ti N N Ti N Ti Ti N Ti N N Ti Ti Ti Ti N N Ti N Ti Ti N N Ti N Ti Ti N Ti N N Ti Ti N Ti N N Ti N Ti Ti N N Ti N Ti Ti N N Ti N Ti Ti N Ti N N Ti Ti Cu", "lowest_form_A": [[0.0, 4.19, 0.98], [2.12, 4.11, 1.01], [2.12, 2.37, 1.88], [0.0, 2.37, 24.65], [0.0, 4.11, 25.52], [2.12, 4.19, 25.55], [4.23, 4.19, 0.98], [6.35, 4.11, 1.01], [6.35, 2.37, 1.88], [4.23, 2.37, 24.65], [4.23, 4.11, 25.52], [6.35, 4.19, 25.55], [2.12, 8.93, 0.98], [4.23, 8.84, 1.01], [4.23, 7.1, 1.88], [2.12, 7.1, 24.65], [2.12, 8.84, 25.52], [4.23, 8.93, 25.55], [6.35, 8.93, 0.98], [8.46, 8.84, 1.01], [8.46, 7.1, 1.88], [6.35, 7.1, 24.65], [6.35, 8.84, 25.52], [8.46, 8.93, 25.55], [-0.0, 2.42, 2.04], [2.12, 0.57, 2.77], [-0.0, 0.48, 2.8], [-0.0, 3.33, 3.78], [2.12, 3.35, 3.81], [2.12, 1.43, 4.72], [-0.0, 1.39, 4.74], [0.0, 4.26, 5.66], [2.12, 4.27, 5.7], [-0.0, 2.38, 6.62], [2.12, 2.38, 6.61], [2.11, 0.48, 7.53], [0.0, 0.5, 7.59], [-0.01, 3.36, 8.5], [2.12, 3.32, 8.51], [2.11, 1.41, 9.42], [-0.0, 1.43, 9.46], [-0.0, 4.29, 10.45], [2.11, 4.23, 10.48], [0.02, 2.34, 11.2], [2.11, 2.39, 11.33], [2.11, 0.61, 12.21], [-0.02, 0.6, 12.26], [2.11, 0.51, 14.25], [-0.02, 0.57, 14.26], [0.0, 2.33, 15.16], [2.11, 2.28, 15.31], [0.0, 4.17, 16.02], [2.11, 4.25, 16.05], [2.12, 1.4, 17.07], [-0.01, 1.37, 17.09], [-0.0, 3.3, 18.0], [2.11, 3.31, 18.02], [2.12, 0.49, 18.95], [-0.0, 0.46, 19.0], [2.12, 2.36, 19.91], [-0.0, 2.36, 19.91], [-0.0, 4.25, 20.82], [2.12, 4.24, 20.86], [2.12, 1.38, 21.79], [-0.0, 1.42, 21.81], [0.0, 3.34, 22.72], [2.12, 3.32, 22.75], [2.12, 0.47, 23.72], [-0.0, 0.56, 23.76], [2.12, 2.42, 24.49], [4.23, 2.42, 2.04], [6.35, 0.57, 2.77], [4.23, 0.48, 2.8], [4.23, 3.33, 3.78], [6.35, 3.35, 3.81], [6.35, 1.43, 4.72], [4.23, 1.39, 4.74], [4.23, 4.26, 5.66], [6.35, 4.27, 5.71], [4.23, 2.38, 6.62], [6.35, 2.38, 6.62], [6.35, 0.49, 7.54], [4.23, 0.5, 7.58], [4.24, 3.36, 8.5], [6.35, 3.33, 8.52], [6.35, 1.42, 9.43], [4.23, 1.43, 9.46], [4.23, 4.29, 10.45], [6.35, 4.2, 10.48], [4.21, 2.34, 11.2], [6.35, 2.39, 11.36], [6.35, 0.66, 12.23], [4.24, 0.6, 12.26], [6.35, 0.51, 14.24], [4.24, 0.57, 14.26], [4.23, 2.33, 15.16], [6.35, 2.3, 15.31], [4.23, 4.17, 16.02], [6.35, 4.24, 16.07], [6.35, 1.4, 17.06], [4.24, 1.37, 17.09], [4.23, 3.3, 18.0], [6.35, 3.33, 18.01], [6.35, 0.48, 18.94], [4.23, 0.46, 19.0], [6.35, 2.36, 19.9], [4.23, 2.36, 19.91], [4.23, 4.25, 20.82], [6.35, 4.24, 20.87], [6.35, 1.38, 21.79], [4.23, 1.42, 21.81], [4.23, 3.34, 22.72], [6.35, 3.32, 22.75], [6.35, 0.47, 23.72], [4.23, 0.56, 23.76], [6.35, 2.42, 24.49], [2.12, 7.15, 2.04], [4.23, 5.3, 2.76], [2.12, 5.21, 2.8], [2.12, 8.06, 3.78], [4.23, 8.08, 3.81], [4.23, 6.16, 4.72], [2.12, 6.13, 4.73], [2.12, 8.99, 5.66], [4.23, 9.0, 5.71], [2.12, 7.11, 6.62], [4.24, 7.11, 6.62], [4.23, 5.22, 7.53], [2.12, 5.22, 7.58], [2.11, 8.08, 8.52], [4.23, 8.06, 8.52], [4.2, 6.14, 9.42], [2.11, 6.15, 9.46], [2.11, 9.02, 10.42], [4.24, 8.93, 10.47], [2.12, 7.12, 11.3], [4.25, 7.11, 11.32], [4.23, 5.4, 12.24], [2.11, 5.23, 12.24], [4.23, 5.26, 14.25], [2.11, 5.4, 14.24], [2.11, 7.06, 15.32], [4.26, 7.05, 15.31], [2.12, 8.94, 16.16], [4.23, 8.98, 16.11], [4.23, 6.12, 17.06], [2.12, 6.08, 17.11], [2.12, 8.02, 18.03], [4.24, 8.05, 18.04], [4.24, 5.2, 18.94], [2.11, 5.19, 18.99], [4.23, 7.08, 19.91], [2.12, 7.09, 19.92], [2.12, 8.99, 20.82], [4.23, 8.97, 20.88], [4.23, 6.11, 21.79], [2.12, 6.15, 21.81], [2.12, 8.07, 22.72], [4.23, 8.05, 22.75], [4.23, 5.2, 23.72], [2.12, 5.29, 23.77], [4.23, 7.15, 24.49], [6.35, 7.15, 2.04], [8.46, 5.3, 2.76], [6.35, 5.21, 2.8], [6.35, 8.06, 3.78], [8.46, 8.08, 3.81], [8.46, 6.16, 4.72], [6.35, 6.13, 4.74], [6.35, 8.99, 5.66], [8.46, 9.0, 5.71], [6.35, 7.11, 6.62], [8.46, 7.11, 6.62], [8.46, 5.22, 7.53], [6.35, 5.23, 7.59], [6.35, 8.09, 8.5], [8.46, 8.06, 8.52], [8.49, 6.14, 9.42], [6.35, 6.16, 9.46], [6.35, 9.02, 10.44], [8.45, 8.93, 10.47], [6.35, 7.06, 11.19], [8.44, 7.11, 11.32], [8.46, 5.39, 12.24], [6.35, 5.31, 12.27], [8.46, 5.26, 14.25], [6.35, 5.35, 14.27], [6.35, 7.08, 15.16], [8.43, 7.05, 15.31], [6.35, 8.9, 16.06], [8.46, 8.98, 16.11], [8.46, 6.12, 17.06], [6.35, 6.09, 17.09], [6.35, 8.02, 18.01], [8.46, 8.05, 18.04], [8.46, 5.2, 18.94], [6.35, 5.19, 18.99], [8.46, 7.08, 19.91], [6.35, 7.09, 19.91], [6.35, 8.98, 20.82], [8.46, 8.97, 20.88], [8.46, 6.11, 21.79], [6.35, 6.15, 21.81], [6.35, 8.07, 22.72], [8.46, 8.05, 22.75], [8.46, 5.2, 23.72], [6.35, 5.29, 23.76], [8.46, 7.15, 24.49], [2.11, 8.03, 13.69]], "top_of_the_easiest_route_A": [[0.0, 4.19, 0.98], [2.12, 4.11, 1.01], [2.12, 2.37, 1.88], [0.0, 2.37, 24.65], [0.0, 4.11, 25.52], [2.12, 4.19, 25.55], [4.23, 4.19, 0.98], [6.35, 4.11, 1.01], [6.35, 2.37, 1.88], [4.23, 2.37, 24.65], [4.23, 4.11, 25.52], [6.35, 4.19, 25.55], [2.12, 8.93, 0.98], [4.23, 8.84, 1.01], [4.23, 7.1, 1.88], [2.12, 7.1, 24.65], [2.12, 8.84, 25.52], [4.23, 8.93, 25.55], [6.35, 8.93, 0.98], [8.46, 8.84, 1.01], [8.46, 7.1, 1.88], [6.35, 7.1, 24.65], [6.35, 8.84, 25.52], [8.46, 8.93, 25.55], [0.0, 2.42, 2.04], [2.12, 0.56, 2.77], [0.0, 0.47, 2.8], [0.0, 3.32, 3.78], [2.12, 3.34, 3.81], [2.12, 1.42, 4.72], [0.0, 1.39, 4.74], [0.01, 4.25, 5.66], [2.12, 4.26, 5.7], [0.01, 2.37, 6.62], [2.12, 2.37, 6.61], [2.13, 0.47, 7.53], [0.01, 0.49, 7.59], [0.01, 3.34, 8.51], [2.12, 3.3, 8.52], [2.13, 1.39, 9.43], [0.01, 1.42, 9.47], [0.01, 4.27, 10.47], [2.12, 4.2, 10.49], [0.03, 2.32, 11.21], [2.12, 2.35, 11.35], [2.14, 0.58, 12.25], [-0.01, 0.56, 12.27], [2.12, 0.56, 14.26], [-0.03, 0.59, 14.28], [-0.01, 2.35, 15.18], [2.08, 2.32, 15.32], [-0.01, 4.2, 16.04], [2.1, 4.27, 16.06], [2.1, 1.42, 17.06], [-0.02, 1.39, 17.1], [-0.01, 3.31, 18.01], [2.11, 3.34, 18.02], [2.1, 0.5, 18.94], [-0.01, 0.47, 19.0], [2.11, 2.37, 19.91], [-0.01, 2.37, 19.92], [-0.01, 4.26, 20.83], [2.11, 4.25, 20.87], [2.11, 1.39, 21.79], [-0.01, 1.42, 21.81], [-0.0, 3.34, 22.72], [2.11, 3.32, 22.75], [2.11, 0.47, 23.72], [-0.0, 0.56, 23.76], [2.12, 2.42, 24.49], [4.23, 2.42, 2.04], [6.35, 0.57, 2.77], [4.24, 0.47, 2.8], [4.24, 3.32, 3.78], [6.35, 3.34, 3.81], [6.35, 1.43, 4.72], [4.24, 1.39, 4.74], [4.24, 4.25, 5.66], [6.36, 4.26, 5.71], [4.24, 2.37, 6.62], [6.36, 2.37, 6.62], [6.36, 0.48, 7.54], [4.24, 0.49, 7.59], [4.25, 3.34, 8.51], [6.36, 3.31, 8.53], [6.36, 1.4, 9.43], [4.24, 1.41, 9.46], [4.25, 4.26, 10.44], [6.36, 4.18, 10.49], [4.23, 2.32, 11.2], [6.36, 2.37, 11.37], [6.35, 0.63, 12.24], [4.24, 0.55, 12.28], [6.34, 0.55, 14.25], [4.22, 0.63, 14.28], [4.22, 2.37, 15.16], [6.35, 2.32, 15.32], [4.21, 4.18, 16.04], [6.33, 4.26, 16.08], [6.33, 1.41, 17.07], [4.22, 1.4, 17.1], [4.22, 3.31, 18.0], [6.33, 3.34, 18.02], [6.34, 0.49, 18.94], [4.22, 0.48, 18.99], [6.34, 2.37, 19.91], [4.22, 2.37, 19.91], [4.22, 4.26, 20.82], [6.34, 4.25, 20.87], [6.34, 1.39, 21.79], [4.23, 1.43, 21.81], [4.23, 3.34, 22.72], [6.34, 3.32, 22.75], [6.34, 0.47, 23.73], [4.23, 0.57, 23.76], [6.35, 2.42, 24.49], [2.12, 7.15, 2.04], [4.23, 5.3, 2.77], [2.12, 5.2, 2.8], [2.12, 8.06, 3.78], [4.24, 8.07, 3.81], [4.24, 6.16, 4.72], [2.12, 6.12, 4.74], [2.12, 8.98, 5.65], [4.24, 8.99, 5.71], [2.12, 7.1, 6.62], [4.24, 7.1, 6.62], [4.24, 5.2, 7.53], [2.13, 5.21, 7.58], [2.13, 8.07, 8.49], [4.25, 8.04, 8.52], [4.24, 6.11, 9.42], [2.13, 6.13, 9.44], [2.14, 9.0, 10.4], [4.25, 8.91, 10.47], [2.18, 7.08, 11.21], [4.26, 7.09, 11.36], [4.24, 5.36, 12.24], [2.14, 5.22, 12.25], [4.22, 5.29, 14.25], [2.1, 5.42, 14.25], [2.11, 7.12, 15.22], [4.22, 7.05, 15.33], [2.1, 8.92, 16.08], [4.21, 9.0, 16.08], [4.21, 6.14, 17.06], [2.08, 6.12, 17.09], [2.1, 8.04, 18.01], [4.22, 8.08, 18.03], [4.23, 5.22, 18.94], [2.1, 5.21, 18.99], [4.22, 7.1, 19.91], [2.11, 7.1, 19.91], [2.11, 8.99, 20.82], [4.22, 8.98, 20.87], [4.22, 6.12, 21.79], [2.11, 6.16, 21.81], [2.11, 8.07, 22.72], [4.23, 8.06, 22.75], [4.23, 5.2, 23.72], [2.11, 5.3, 23.76], [4.23, 7.15, 24.49], [6.35, 7.15, 2.04], [8.47, 5.3, 2.76], [6.35, 5.2, 2.8], [6.35, 8.06, 3.78], [8.47, 8.07, 3.81], [8.47, 6.16, 4.72], [6.36, 6.12, 4.74], [6.35, 8.98, 5.66], [8.47, 8.99, 5.71], [6.36, 7.1, 6.62], [8.47, 7.1, 6.62], [8.47, 5.2, 7.54], [6.35, 5.22, 7.59], [6.36, 8.08, 8.5], [8.48, 8.04, 8.52], [8.5, 6.12, 9.44], [6.36, 6.14, 9.47], [6.36, 9.0, 10.44], [8.47, 8.92, 10.45], [6.35, 7.05, 11.2], [8.46, 7.11, 11.31], [8.48, 5.41, 12.28], [6.36, 5.29, 12.28], [8.44, 5.22, 14.28], [6.34, 5.36, 14.28], [6.32, 7.09, 15.17], [8.39, 7.08, 15.32], [6.32, 8.91, 16.06], [8.44, 9.0, 16.12], [8.45, 6.13, 17.08], [6.34, 6.11, 17.11], [6.33, 8.04, 18.01], [8.45, 8.07, 18.03], [8.45, 5.21, 18.95], [6.34, 5.2, 19.0], [8.45, 7.1, 19.91], [6.33, 7.1, 19.91], [6.34, 8.99, 20.82], [8.46, 8.98, 20.88], [8.46, 6.12, 21.79], [6.34, 6.16, 21.81], [6.34, 8.07, 22.72], [8.46, 8.06, 22.75], [8.46, 5.2, 23.73], [6.34, 5.3, 23.76], [8.46, 7.15, 24.49], [1.06, 7.87, 13.27]]}, "run_times": ["search for forms and paths on the learned potential PET-MAD (209 atoms): 5,521 s on 16 vCPUs (Intel Xeon).", "r²SCAN relaxations of forms, paths and saddles in the DFT code, 6 runs (129 to 209 atoms): 523 to 5,494 s each on 8 vCPUs (AMD EPYC, Intel Xeon).", "search for forms and paths on the learned potential PET-MAD, 6 runs (129 to 209 atoms): 2 to 288 s each on 8 vCPUs (AMD EPYC, Intel Xeon).", "r²SCAN relaxations of forms, paths and saddles in the DFT code, in which at least one calculation stopped for want of memory, 3 runs: 694 to 1,646 s each on 8 vCPUs (AMD EPYC, Intel Xeon).", "r²SCAN relaxations of forms, paths and saddles in the DFT code, 3 runs (209 atoms): 374 to 1,172 s each on 16 vCPUs (Intel Xeon).", "r²SCAN single point, with a search for lower electronic states, in the DFT code, 10 runs (129 to 433 atoms): 32 to 142 s each on one H100.", "PBEsol stresses of the perfect crystal, for its lattice, in the DFT code (2 atoms): 5 s on 16 vCPUs (AMD EPYC).", "PBEsol single point, with a search for lower electronic states, in the DFT code, 3 runs (209 atoms): 35 to 40 s each on one H100.", "RPBE stresses of the perfect crystal, for its lattice, in the DFT code (2 atoms): 5 s on 16 vCPUs (AMD EPYC).", "RPBE single point, with a search for lower electronic states, in the DFT code, 3 runs (209 atoms): 38 to 42 s each on one H100.", "r²SCAN single point, with a search for lower electronic states, in the DFT code, 2 runs (128 to 208 atoms): 316 to 851 s each on 16 vCPUs (AMD EPYC).", "PBEsol single point, with a search for lower electronic states, in the DFT code, 2 runs (128 to 208 atoms): 151 to 520 s each on 16 vCPUs (AMD EPYC).", "RPBE single point, with a search for lower electronic states, in the DFT code, 2 runs (128 to 208 atoms): 141 to 496 s each on 16 vCPUs (AMD EPYC).", "r²SCAN single point, with a search for lower electronic states, in the DFT code, 2 runs (129 atoms): 34 to 37 s each on one H200.", "PBEsol single point, with a search for lower electronic states, in the DFT code, 2 runs (129 atoms): 22 to 23 s each on one H200.", "RPBE single point, with a search for lower electronic states, in the DFT code, 2 runs (129 atoms): 18 to 24 s each on one H200.", "r²SCAN relaxation (129 atoms): 110 s on 8 vCPUs (AMD EPYC).", "r²SCAN relaxation (433 atoms): 33 s on one H100."]}